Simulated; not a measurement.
{"series": "Adsorption of the compounds MMe3 on Ge(111), with one Cl on each top Ge atom", "what_changes": "the central atom M", "about": "These values are gathered from the members' own records, and the series may have further members that aren't given here. A pair of members is compared in the methods that have both. The methods disagree on it if two put it in opposite orders, each by more than any stated margin, and it's otherwise too close to tell if one is within that margin. Signs are counted likewise. A percentage is null where the mean size is within the margin. Agreement between methods doesn't show that they're right.", "quantities": [{"quantity": "adsorption energy, in eV", "methods_and_checks": ["Plane-wave PAW DFT, with one adsorbate in a periodic slab's cell. A learned potential proposed the poses, r²SCAN+rVV10 relaxed the best, and the other functionals took its lowest structure, which they relaxed again on metals and left as it was elsewhere, so another form may be lower in them. Each value is for the lowest structure found in which the adsorbate stays whole, counted from the clean slab and the free adsorbate, and is negative for binding. A member that reacted in every start, or in effect in its lowest structure, is missing. Reactions weren't searched for and no barrier was calculated, so a member with no remark on a lower product may be only metastable too. Members can also differ in their cell, as each one's coverage shows, and unlike surfaces in their slab's thickness and in how fully they're ended."], "members": [{"member": "AlMe3", "note": "0.8 per nm²; no bond to the surface; counted from the monomer, though its vapour can be largely dimers; its class is unchecked against measurements", "r²SCAN+rVV10": -0.37, "rev-vdW-DF2": -0.33, "RPBE-D3": -0.34, "HSE06-D3": -0.41, "ωB97M-V": -0.4}, {"member": "GaMe3", "note": "0.8 per nm²; no bond to the surface; its class is unchecked against measurements", "r²SCAN+rVV10": -0.37, "rev-vdW-DF2": -0.33, "RPBE-D3": -0.36, "HSE06-D3": -0.41, "ωB97M-V": -0.4}, {"member": "InMe3", "note": "0.8 per nm²; no bond to the surface; its class is unchecked against measurements", "r²SCAN+rVV10": -0.45, "rev-vdW-DF2": -0.38, "RPBE-D3": -0.41, "HSE06-D3": -0.48, "ωB97M-V": -0.46}], "agreement": {"margin": 0.05, "all methods": {"on_each_member's_sign": {"agree": 3, "disagree": 0}, "on_each_pair's_order": {"agree": 0, "disagree": 0, "too_close_to_tell": 3}}, "rev-vdW-DF2 against r²SCAN+rVV10": {"on_each_member's_sign": {"agree": 3, "disagree": 0}, "on_each_pair's_order": {"agree": 0, "disagree": 0, "too_close_to_tell": 3}, "mean_difference": 0.05, "mean_absolute_difference_as_percent_of_the_mean_size": 12.6, "mean_absolute_difference_in_changes_between_members_as_percent_of_their_mean_size": 37.5}, "RPBE-D3 against r²SCAN+rVV10": {"on_each_member's_sign": {"agree": 3, "disagree": 0}, "on_each_pair's_order": {"agree": 1, "disagree": 0, "too_close_to_tell": 2}, "mean_difference": 0.0267, "mean_absolute_difference_as_percent_of_the_mean_size": 6.7, "mean_absolute_difference_in_changes_between_members_as_percent_of_their_mean_size": 37.5}, "HSE06-D3 against r²SCAN+rVV10": {"on_each_member's_sign": {"agree": 3, "disagree": 0}, "on_each_pair's_order": {"agree": 2, "disagree": 0, "too_close_to_tell": 1}, "mean_difference": -0.0367, "mean_absolute_difference_as_percent_of_the_mean_size": 9.2, "mean_absolute_difference_in_changes_between_members_as_percent_of_their_mean_size": 12.5}, "ωB97M-V against r²SCAN+rVV10": {"on_each_member's_sign": {"agree": 3, "disagree": 0}, "on_each_pair's_order": {"agree": 2, "disagree": 0, "too_close_to_tell": 1}, "mean_difference": -0.0233, "mean_absolute_difference_as_percent_of_the_mean_size": 5.9, "mean_absolute_difference_in_changes_between_members_as_percent_of_their_mean_size": 25.0}}}]}